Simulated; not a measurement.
{"property": "segregation of a dopant, solute or vacancy to a planar fault", "host": "InP", "host_structure": "zinc-blende", "fault": "coherent twin boundary on (1 1 1)", "guest": "Be on a site of In, at a charge of −1", "series": ["Guests on sites of In at the coherent twin boundary on (1 1 1) in zinc-blende InP"], "definition": "A segregation energy is that of the cell with the guest at a site, less that with it at the reference, 8.2 Å from the fault's middle. A negative one means that the fault binds the guest. The twin is a rotated one, which keeps the crystal's polarity. The cell has a uniform background of opposite charge, and no free carriers. The record is for this charge alone, which needn't be the stable one. The fault is polar: in r²SCAN an electron's potential energy steps by +0.015 eV across it, as the height rises towards the cation face. So a negative guest lies 0.015 eV higher anywhere above the fault, until free carriers screen the step. Its energies are shifted to count from the crystal on the other side, with the repeated cell's own field taken out. Every method takes r²SCAN's step, so they agree more than they otherwise would. ", "method": "r²SCAN in VASP 6.6.1, with plane waves and PAW, in a fixed periodic cell of 240 sites, in which the faults lie 17 Å apart and the guest 14.6 Å from its images. The learned potential PET-MAD, which knows no charge, relaxed 20 starts, with the guest or its neighbours pushed off each site. r²SCAN relaxed every atom, from each ideal site, shaken and without symmetry. It took the PAW files P, In and Be, and our own optimiser moved the atoms. Any Bader charges are critic2's, on VASP's grid, and any moments are within the PAW spheres. The plane waves had a cutoff of 350 eV, with Gaussian smearing of 0.01 eV, and energies are taken to zero width. The k-mesh was 2×2×1, shifted off Γ. Each final structure was run with and without spin, unless it had closed shells and a gap of over 0.4 eV, and the lower state kept. HSE06 and PBEsol repeated the main sites as single points on r²SCAN's structures, at 350 and 350 eV. The structures were scaled by 0.998 for PBEsol, which brings the pure host to that functional's own volume. HSE06 began from r²SCAN's spin, at the one k-point (¼, ¼, ¼) and with a coarser grid for the orbitals, and its energies add r²SCAN's change from those to its own mesh and grid. There is no spin–orbit coupling, and no vibration or temperature. Neighbours are listed out to 3.14 Å, or to 1.22 times the nearest one's distance if that is more. The clean fault's and the perfect crystal's values are from smaller cells, with their own meshes and cutoffs. VASP's warning BRMIX is harmless where it comes from starting a charged cell with neutral atoms' densities.", "known_errors": "No segregation energy has been checked against a measurement. Wider or longer cells moved ten guests' energies by 0.003 eV (3%) on average, and at most by 0.019. A search with about three times the starts, and harder shakes, changed one of 32 cases drawn at random by over 0.01 eV: an interstitial H, by 0.08. None of those guests had a lone pair. Any checks and tests that are quoted were made in another program, our DFT code, on like cells. On 33 cases in semiconductors, the two programs' segregation energies differed on average by 0.005 eV (2%) in r²SCAN and 0.004 (2%) in HSE06, and at most by 0.04 of 1.5 eV.", "segregation_energy_on_the_site_nearest_the_fault's_middle_eV": {"r2SCAN": 0.039, "HSE06": 0.033, "PBEsol": 0.038}, "agreement": "The methods agree on the sign. They span 0.006, or 16% of their mean size.", "lowest_site_near_the_fault": {"height_ang": -4.73, "segregation_energy_eV": {"r2SCAN": 0.002, "HSE06": 0.001, "PBEsol": 0.002}}, "sites": [{"height_ang": -1.29, "segregation_energy_eV": {"r2SCAN": 0.039, "HSE06": 0.033, "PBEsol": 0.038}, "r2SCAN": {"without_the_guest": {"stacking": "hexagonal", "neighbours_ang": "3 P at 2.576, 1 P at 2.582"}, "neighbours_ang": "3 P at 2.268, 1 P at 2.278", "move_off_the_site_ang": 0.0, "bader_charge_e": 1.6, "gap_on_a_mesh_that_misses_the_band_edges_eV": 1.58}}, {"height_ang": 2.15, "segregation_energy_eV": {"r2SCAN": 0.019, "HSE06": 0.016, "PBEsol": 0.014}, "r2SCAN": {"without_the_guest": {"stacking": "cubic", "neighbours_ang": "4 P at 2.574"}, "neighbours_ang": "1 P at 2.259, 3 P at 2.266", "move_off_the_site_ang": 0.0, "bader_charge_e": 1.6, "gap_on_a_mesh_that_misses_the_band_edges_eV": 1.59}}, {"height_ang": -4.73, "segregation_energy_eV": {"r2SCAN": 0.002, "HSE06": 0.001, "PBEsol": 0.002}, "r2SCAN": {"without_the_guest": {"stacking": "cubic", "neighbours_ang": "4 P at 2.575"}, "neighbours_ang": "4 P at 2.266", "move_off_the_site_ang": 0.0, "bader_charge_e": 1.6, "gap_on_a_mesh_that_misses_the_band_edges_eV": 1.59}}, {"height_ang": 5.58, "segregation_energy_eV": {"r2SCAN": 0.015}, "r2SCAN": {"without_the_guest": {"stacking": "cubic", "neighbours_ang": "4 P at 2.575"}, "neighbours_ang": "2 P at 2.264, 2 P at 2.267", "move_off_the_site_ang": 0.0, "bader_charge_e": 1.6, "gap_on_a_mesh_that_misses_the_band_edges_eV": 1.6}}, {"height_ang": -8.16, "role": "the reference", "stands_at_eV": 0.0, "r2SCAN": {"without_the_guest": {"stacking": "cubic", "neighbours_ang": "4 P at 2.575"}, "neighbours_ang": "1 P at 2.261, 3 P at 2.267", "move_off_the_site_ang": 0.0, "bader_charge_e": 1.6, "gap_on_a_mesh_that_misses_the_band_edges_eV": 1.6}}], "clean_fault_r2SCAN": {"energy_mJ_per_m2": 8.3, "expansion_along_the_normal_ang": 0.007, "volume_for_each_site_ang3": 26.29}, "perfect_crystal_r2SCAN": {"space_group": "F-43m (216)", "unstrained_cell_to_which_the_indices_refer": {"a_ang": 5.946, "b_ang": 5.946, "c_ang": 5.946, "alpha": 90.0, "beta": 90.0, "gamma": 90.0}, "bulk_modulus_at_fixed_shape_and_sites_GPa": 70, "unstrained_gap_on_its_own_denser_mesh_eV": 0.94}, "structures_r2SCAN": {"about": "The atoms are those nearest the guest, in Å from it, with z along the fault's normal.", "cell_ang": [[12.614, -7.283, 0.0], [0.0, 14.566, 0.0], [0.0, 0.0, 34.347]], "at_a_height_of_-1.29_ang": ["Be 0.000 0.000 0.000", "P 1.852 1.068 -0.752", "P -0.001 -2.139 -0.752", "P -1.855 1.069 -0.752", "P -0.001 -0.001 2.278", "In 2.063 1.190 -3.314", "In -0.001 -2.383 -3.313", "In -2.064 1.191 -3.314", "In 2.025 1.168 3.352", "In -0.001 -2.342 3.352", "In -2.029 1.169 3.352", "In 2.059 3.537 -0.017", "In 4.094 0.013 -0.017", "In -2.036 -3.553 -0.017", "In -2.061 3.538 -0.017", "In 2.034 -3.555 -0.017", "In -4.096 0.013 -0.017"], "at_the_reference": ["Be 0.000 0.000 0.000", "P -0.002 0.001 2.261", "P 1.852 1.070 -0.748", "P -0.002 -2.140 -0.748", "P -1.854 1.069 -0.748", "In 2.025 -1.169 3.339", "In 2.061 1.189 -3.312", "In -2.028 -1.170 3.339", "In -0.002 2.341 3.340", "In -0.001 -2.382 -3.312", "In -2.063 1.190 -3.312", "In 4.095 0.021 -0.018", "In 2.029 -3.557 -0.018", "In 2.065 3.538 -0.018", "In -2.032 -3.557 -0.018", "In -4.097 0.021 -0.018", "In -2.068 3.537 -0.018"]}, "run_times": ["r²SCAN relaxation of the perfect crystal, in VASP (2 atoms): 128 s on 16 vCPUs (AMD EPYC).", "r²SCAN relaxation of a fault, with single points of it and of the perfect crystal, in VASP, 2 runs (20 to 40 atoms): 197 to 671 s each on 32 vCPUs (AMD EPYC).", "a search of a guest's sites and forms on the learned potential PET-MAD (240 atoms): 90 s on 16 vCPUs (AMD EPYC).", "r²SCAN runs of the wide cell without a guest, in VASP, 2 runs (240 atoms): 966 to 3,933 s each on 32 vCPUs (AMD EPYC).", "r²SCAN relaxation and single point of a guest at one site, in VASP, 5 runs (240 atoms): 2,986 to 3,668 s each on 32 vCPUs (AMD EPYC, Intel Xeon).", "HSE06 single points on r²SCAN's structures, in VASP, 4 runs (240 atoms): 5,254 to 7,877 s each on 32 vCPUs (AMD EPYC, Intel Xeon).", "PBEsol search for the perfect crystal's volume, in VASP (2 atoms): 20 s on 16 vCPUs (AMD EPYC).", "PBEsol single points on r²SCAN's structures, in VASP, 4 runs (240 atoms): 459 to 855 s each on 32 vCPUs (AMD EPYC)."]}